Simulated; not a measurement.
{"formula": "Zr2O(AsO4)2", "space_group": "C2/m", "property": "Bader charges", "method": {"name": "r²SCAN, with Bader's analysis of the density", "program": "our DFT code", "known_error": "In our tests on over 100 crystals, our DFT code's and VASP's mean charges of an element differed by 0.01 e in the median, and by about 0.3 e at most, in perchlorates, where our DFT code's match a calculation with all the electrons."}, "notes": ["Sites are numbered by element in the order of the structure's list, and are given only where an element's atoms differ by 0.05 e or more.", "A Bader charge is not an oxidation state: in a salt it's usually smaller, and in an alloy it also counts how the atoms share the space.", "Our own script averages the atoms' charges, and gives any maximum of the density on a bond between two like atoms of a non-metal or metalloid to those atoms.", "The remaining notes are on the crystal's structure and ground state.", "The gap in r²SCAN is typically 20 to 30% too narrow, by our tests."], "caution": "The crystal's structure or ground state is in some doubt; see the notes after the results.", "values": {"mean_charges_e": {"Zr": 2.76, "As": 2.92, "O": -1.26}, "charges_of_unlike_sites_e": {"O1": -1.3, "O2": -1.26, "O3": -1.31, "O4": -1.26, "O5": -1.25, "O6": -1.25, "O7": -1.24}, "mean_basin_volumes_Å3": {"Zr": 10.2, "As": 7.7, "O": 16.5}}, "structure": {"cell": {"a": 14.041, "b": 6.864, "c": 10.437, "beta": 132.33}, "sites": [["Zr", "4i", 0.0447, 0, 0.3599], ["Zr", "4i", 0.1502, 0, 0.0946], ["As", "4i", 0.25, 0, 0.8375], ["As", "4i", 0.373, 0, 0.5437], ["O", "4i", 0.042, 0, 0.1564], ["O", "4i", 0.1115, 0, 0.6247], ["O", "4i", 0.168, 0, 0.9055], ["O", "4i", 0.2446, 0, 0.5265], ["O", "4i", 0.3221, 0, 0.3444], ["O", "8j", 0.0377, 0.3003, 0.3509], ["O", "8j", 0.1608, 0.3019, 0.0969]], "relaxed_in": "r²SCAN", "starting_structure": "a guess, made by putting other elements into another crystal's structure, and relaxing or resizing it with learned potentials"}, "ground_state": {"method": "r²SCAN", "program": "our DFT code", "energy_above_hull_meV_per_atom": 0, "magnetic_order": "none"}, "notes_on_the_results": {"notes": ["The remaining notes are on the crystal's structure and ground state.", "Learned potentials relaxed some other structures of this formula and put them higher, and DFT didn't calculate them, so one may still be lower."]}, "run_times": {"this_property": ["Our DFT code, r²SCAN single point with Bader charges (26 atoms, 108 k-points): 15 s on 16 vCPUs (AMD EPYC)."]}}